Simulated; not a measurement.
{"series": "Wet etching by F⁻, with 3 further water molecules: Ge(SiH₃)–SiH₃, with OH or F on the centre", "what_changes": "the number of F groups on the centre", "about": "These values are gathered from the members' own records, and the series may have further members that aren't given here. A pair of members is compared in the methods that have both. The methods disagree on it if two put it in opposite orders, each by more than any stated margin, and it's otherwise too close to tell if one is within that margin. Signs are counted likewise. A percentage is null where the mean size is within the margin. Agreement between methods doesn't show that they're right.", "quantities": [{"quantity": "the free-energy barrier at 25 °C, in kJ/mol, as the largest rise from the separate reactants, their complex or an intermediate", "methods_and_checks": ["Each cluster is a free molecule, whose name gives the bond that breaks after a dash, or as atoms 1 and 2 of its SMILES, and one step's rate isn't a film's etch rate. The functionals' values are def2-TZVPD single points by PySCF 2.15.1, in SMD water unless another continuum is named, on B3LYP-D4's structures, which a learned potential proposed, and with B3LYP-D4's vibrations. Any CCSD(T) is Psi4 1.11's DLPNO, with MP2's correction to the basis limit and ωB97M-V's solvation. The separate reactants are the cluster alone, and the etchant with its waters, each at 1 mol/L but for water, which is pure. Every method's barrier is along the path whose top is the lowest found by ωB97M-V, though it may start from a minimum beside that path, and every method's highest free energy is on that same path, which needn't be the lowest by the other methods. These calculations missed their check against measurements. ωB97M-V's barriers are 13 kJ/mol (17%) off on average for molecules in water, and order 49 of 53 clearly different pairs rightly, but its differences are about as far off as the measured ones are large. Against films' etch rates it's 27 kJ/mol (30%) off for Si, Ge and their compounds, and 44 (54%) too low for metals' oxides. It orders only 24 of 35 clear pairs of films rightly, and wrongly makes nitride faster than silica in dilute HF, and Ge slower than Si in H₂O₂."], "members": [{"member": "Ge(SiH₃)(OH)₂–SiH₃", "note": "Associative.", "ωB97M-V": 124.6, "PBE0-D3(BJ)": 122.4, "r²SCAN-D4": 118.3, "LC-ωPBE-D3(BJ)": 141.6, "CCSD(T)": 134.3, "ωB97M-V in C-PCM": 113.2}, {"member": "Ge(SiH₃)(OH)F–SiH₃", "note": "Associative. Its record lists a doubt.", "ωB97M-V": 126.8, "PBE0-D3(BJ)": 134.6, "r²SCAN-D4": 127.0, "LC-ωPBE-D3(BJ)": 148.3, "ωB97M-V in C-PCM": 121.0}, {"member": "Ge(SiH₃)F₂–SiH₃", "note": "Associative. Its record lists a doubt.", "ωB97M-V": 131.4, "PBE0-D3(BJ)": 136.6, "r²SCAN-D4": 124.8, "LC-ωPBE-D3(BJ)": 151.4, "ωB97M-V in C-PCM": 121.8}], "agreement": {"margin": 4.0, "all methods": {"on_each_member's_sign": {"agree": 3, "disagree": 0}, "on_each_pair's_order": {"agree": 1, "disagree": 0, "too_close_to_tell": 2}}, "PBE0-D3(BJ) against ωB97M-V": {"on_each_member's_sign": {"agree": 3, "disagree": 0}, "on_each_pair's_order": {"agree": 1, "disagree": 0, "too_close_to_tell": 2}, "mean_difference": 3.6, "mean_absolute_difference_as_percent_of_the_mean_size": 4.0, "mean_absolute_difference_in_changes_between_members_as_percent_of_their_mean_size": 147.1}, "r²SCAN-D4 against ωB97M-V": {"on_each_member's_sign": {"agree": 3, "disagree": 0}, "on_each_pair's_order": {"agree": 1, "disagree": 0, "too_close_to_tell": 2}, "mean_difference": -4.23, "mean_absolute_difference_as_percent_of_the_mean_size": 3.4, "mean_absolute_difference_in_changes_between_members_as_percent_of_their_mean_size": 100.0}, "LC-ωPBE-D3(BJ) against ωB97M-V": {"on_each_member's_sign": {"agree": 3, "disagree": 0}, "on_each_pair's_order": {"agree": 1, "disagree": 0, "too_close_to_tell": 2}, "mean_difference": 19.5, "mean_absolute_difference_as_percent_of_the_mean_size": 15.3, "mean_absolute_difference_in_changes_between_members_as_percent_of_their_mean_size": 66.2}, "ωB97M-V in C-PCM against ωB97M-V": {"on_each_member's_sign": {"agree": 3, "disagree": 0}, "on_each_pair's_order": {"agree": 1, "disagree": 0, "too_close_to_tell": 2}, "mean_difference": -8.93, "mean_absolute_difference_as_percent_of_the_mean_size": 7.0, "mean_absolute_difference_in_changes_between_members_as_percent_of_their_mean_size": 82.4}}}, {"quantity": "the path's highest free energy above the separate reactants at 25 °C, in kJ/mol", "methods_and_checks": ["Each cluster is a free molecule, whose name gives the bond that breaks after a dash, or as atoms 1 and 2 of its SMILES, and one step's rate isn't a film's etch rate. The functionals' values are def2-TZVPD single points by PySCF 2.15.1, in SMD water unless another continuum is named, on B3LYP-D4's structures, which a learned potential proposed, and with B3LYP-D4's vibrations. Any CCSD(T) is Psi4 1.11's DLPNO, with MP2's correction to the basis limit and ωB97M-V's solvation. The separate reactants are the cluster alone, and the etchant with its waters, each at 1 mol/L but for water, which is pure. Every method's barrier is along the path whose top is the lowest found by ωB97M-V, though it may start from a minimum beside that path, and every method's highest free energy is on that same path, which needn't be the lowest by the other methods. These calculations missed their check against measurements. ωB97M-V's barriers are 13 kJ/mol (17%) off on average for molecules in water, and order 49 of 53 clearly different pairs rightly, but its differences are about as far off as the measured ones are large. Against films' etch rates it's 27 kJ/mol (30%) off for Si, Ge and their compounds, and 44 (54%) too low for metals' oxides. It orders only 24 of 35 clear pairs of films rightly, and wrongly makes nitride faster than silica in dilute HF, and Ge slower than Si in H₂O₂."], "members": [{"member": "Ge(SiH₃)(OH)₂–SiH₃", "ωB97M-V": 124.6, "PBE0-D3(BJ)": 122.4, "r²SCAN-D4": 118.3, "LC-ωPBE-D3(BJ)": 141.6, "CCSD(T)": 134.3, "ωB97M-V in C-PCM": 113.2}, {"member": "Ge(SiH₃)(OH)F–SiH₃", "ωB97M-V": 126.8, "PBE0-D3(BJ)": 134.6, "r²SCAN-D4": 127.0, "LC-ωPBE-D3(BJ)": 148.3, "ωB97M-V in C-PCM": 121.0}, {"member": "Ge(SiH₃)F₂–SiH₃", "ωB97M-V": 131.4, "PBE0-D3(BJ)": 136.6, "r²SCAN-D4": 124.8, "LC-ωPBE-D3(BJ)": 151.4, "ωB97M-V in C-PCM": 121.6}], "agreement": {"margin": 4.0, "all methods": {"on_each_member's_sign": {"agree": 3, "disagree": 0}, "on_each_pair's_order": {"agree": 1, "disagree": 0, "too_close_to_tell": 2}}, "PBE0-D3(BJ) against ωB97M-V": {"on_each_member's_sign": {"agree": 3, "disagree": 0}, "on_each_pair's_order": {"agree": 1, "disagree": 0, "too_close_to_tell": 2}, "mean_difference": 3.6, "mean_absolute_difference_as_percent_of_the_mean_size": 4.0, "mean_absolute_difference_in_changes_between_members_as_percent_of_their_mean_size": 147.1}, "r²SCAN-D4 against ωB97M-V": {"on_each_member's_sign": {"agree": 3, "disagree": 0}, "on_each_pair's_order": {"agree": 1, "disagree": 0, "too_close_to_tell": 2}, "mean_difference": -4.23, "mean_absolute_difference_as_percent_of_the_mean_size": 3.4, "mean_absolute_difference_in_changes_between_members_as_percent_of_their_mean_size": 100.0}, "LC-ωPBE-D3(BJ) against ωB97M-V": {"on_each_member's_sign": {"agree": 3, "disagree": 0}, "on_each_pair's_order": {"agree": 1, "disagree": 0, "too_close_to_tell": 2}, "mean_difference": 19.5, "mean_absolute_difference_as_percent_of_the_mean_size": 15.3, "mean_absolute_difference_in_changes_between_members_as_percent_of_their_mean_size": 66.2}, "ωB97M-V in C-PCM against ωB97M-V": {"on_each_member's_sign": {"agree": 3, "disagree": 0}, "on_each_pair's_order": {"agree": 1, "disagree": 0, "too_close_to_tell": 2}, "mean_difference": -9.0, "mean_absolute_difference_as_percent_of_the_mean_size": 7.1, "mean_absolute_difference_in_changes_between_members_as_percent_of_their_mean_size": 82.4}}}]}